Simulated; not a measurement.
{"material": "Pnma Ca₂Sn(001) on P-3m1 AgScSe₂(10-14)", "family": "junctions of semiconductors and insulators", "design": {"substrate": "AgScSe2", "film": "Ca2Sn", "fit": 1}, "method": "One abrupt interface between two stoichiometric slabs in vacuum, at 0 K, with the film strained to the substrate. Indices are on the axes of each space group's standard setting. Each crystal was relaxed beforehand in r²SCAN+rVV10 in VASP. The learned potential PET-MAD ranked its faces and endings, and with D3 chose the arrangement, and but for magnetic metals and some other magnets set the film's thinning and inner displacements and each slab's far face, which DFT holds as they are. r²SCAN+rVV10 in our DFT code (PAW, 480 eV, dipole correction) relaxed up to 6 Å on each side of the interface, and the same atoms of each slab alone, for up to three pairs of endings. The values are those of the pair with the highest work of separation less the cost of its two cuts, which is the potential's less what the bare slabs gain in DFT. Band edges are those of the unstrained bulk crystals in HSE06, plus any spin–orbit shift from r²SCAN in VASP, lined up by the atoms' potentials in each slab's middle, and followed to the interface along any field there.", "check_against_measurements": {"summary": "The valence offsets were compared with published measurements on 103 pairs, whatever face was measured, and the conduction offsets on 40, many of them derived from measured gaps. They were 0.91 and 0.93 eV off (root mean square). Half of the valence offsets were within 0.38 eV, but 19 missed by over 1 eV, and the worst by 3.9 eV. Sorted afterwards, those with a face that is said to be made neutral by a partly filled plane, or with a warning of a field, did no better than predicting no change, and those with a gap of over 6 eV were about 1.2 eV off. The work and the dipole are unchecked. About a fifth of the library was added after this comparison: most of its magnets, ordered alloys and semimetals, every crystal of over 24 atoms, and those with Pr, Nd or a noble gas.", "properties": {"valence offset": {"bar": "missed, with a mean error in a change of 0.92 eV, against a bar of 0.35 and 1.76 for predicting no change", "least_change_taken_as_resolved": "0.95 eV"}, "conduction offset": {"bar": "missed, with a mean error in a change of 0.70 eV, against a bar of 0.35 and 1.42 for predicting no change", "least_change_taken_as_resolved": "0.95 eV"}}}, "warnings": ["Nothing tests how far the two crystals would react in time, or whether this interface could be grown. Other faces, endings or oxygen contents can give very different values."], "caution": "Some of these results are doubtful; see the notes after them.", "substrate": {"formula": "AgScSe2", "space_group": "P-3m1", "lattice_lengths_A": [3.885, 3.885, 6.591], "face": "(10-14)", "cells_in_the_ending": 1, "outer_planes_before_relaxing": "Se, AgSc at 0.9 Å, Se₂ at 1.6 Å, AgSc at 2.4 Å (the cut goes through a plane of Se₂, and leaves it partly filled, with Se)", "on_the_relaxed_bare_face": "each element's outermost atom lies at a depth of 0.0 Å for Se, 1.0 Å for Sc and 1.1 Å for Ag", "hse06_gap_eV": 1.35, "r2scan_rvv10_gap_without_spin_orbit_coupling_eV": 0.91, "spin_orbit_coupling_included": true, "bare_ionisation_energy_eV": 5.21, "bare_electron_affinity_eV": 3.86}, "film": {"formula": "Ca2Sn", "space_group": "Pnma", "lattice_lengths_A": [7.907, 5.04, 9.531], "face": "(001)", "cells_in_the_ending": 1, "outer_planes_before_relaxing": "Ca, Sn at 0.7 Å, Ca at 1.1 Å, Ca at 2.4 Å", "on_the_relaxed_bare_face": "each element's outermost atom lies at a depth of 0.0 Å for Ca and 0.6 Å for Sn", "note": "The lattice lengths are the unstrained crystal's, and the bare levels the strained film's.", "hse06_gap_eV": 0.38, "r2scan_rvv10_gap_without_spin_orbit_coupling_eV": 0.31, "spin_orbit_coupling_included": true, "bare_ionisation_energy_eV": 2.73, "bare_electron_affinity_eV": 2.35}, "fit": "3 cells of Ca₂Sn(001) on 2 of AgScSe₂(10-14), with [100] along [1-210], in 116.4 Å² and 210 atoms; the film is strained by −0.9% and −1.7% in the plane and +1.1% along its normal", "values": {"valence_offset_eV": 1.21, "conduction_offset_eV": 0.24, "work_of_separation_J_per_m2": 1.36, "shortest_distance_across_A": 2.78, "interface_dipole_eV": -1.27, "alignment": "staggered (type II), with the lower conduction edge in AgScSe₂ and the higher valence edge in Ca₂Sn"}, "standard_errors": {"valence_offset_eV": 0.2, "conduction_offset_eV": 0.2, "interface_dipole_eV": 0.2}, "definitions": {"valence_offset_eV": "The film's valence edge less the substrate's.", "conduction_offset_eV": "The film's conduction edge less the substrate's.", "work_of_separation_J_per_m2": "The energy to part the interface into two relaxed slabs, with the film still strained.", "shortest_distance_across_A": "The shortest distance between an atom of the substrate and one of the film.", "interface_dipole_eV": "How far joining raises the film's levels against the substrate's, from where a common vacuum level puts them.", "standard_errors": "Rough allowances for tied endings, a field in a slab, charge in r²SCAN's bands or a semimetal's gap on the k-mesh. They aren't statistical, and leave out the method's own error."}, "search": ["the learned potential PET-MAD, with D3's dispersion, relaxed 32 placings, and has a work of separation of 1.43 J/m² for this one", "AgScSe₂ ends, before relaxing and in one cell of its face, in Se, AgSc at 0.9 Å, Se₂ at 1.6 Å, AgSc at 2.4 Å (the cut goes through a plane of Se₂, and leaves it partly filled, with Se)", "Ca₂Sn ends, before relaxing and in one cell of its face, in Ca, Sn at 0.7 Å, Ca at 1.1 Å, Ca at 2.4 Å"], "other_endings": [], "bonding": "shortest distance across 2.78 Å (Sn–Ag, the film's atom first); contacts within 1.17 times their covalent radii and 0.7 Å of both atoms' shortest: Sn–Ag 2.6 per nm² at 2.78–3.11 Å, Ca–Se 12.0 per nm² at 2.84–3.36 Å, Sn–Se 0.9 per nm² at 2.88 Å, Ca–Ag 6.0 per nm² at 2.90–3.37 Å, Sn–Sc 1.7 per nm² at 3.21–3.28 Å, Ca–Sc 1.7 per nm² at 3.41–3.51 Å", "structure": {"cell_A": [[7.77, 0.0, 0.0], [0.0, 14.986, 0.0], [0.0, 0.0, 60.48]], "symbols": "Se Ag Sc Se Se Ag Sc Se Se Ag Sc Se Se Ag Sc Se Se Ag Sc Se Se Ag Sc Se Se Ag Sc Se Se Ag Sc Se Se Ag Sc Se Se Ag Sc Se Se Ag Sc Se Se Ag Sc Se Se Ag Sc Se Se Ag Sc Se Se Ag Sc Se Se Ag Sc Se Se Ag Sc Se Se Ag Sc Se Se Ag Sc Se Se Ag Sc Se Se Ag Sc Se Se Ag Sc Se Se Ag Sc Se Se Ag Sc Se Se Ag Sc Se Se Ag Sc Se Se Ag Sc Se Se Ag Sc Se Se Ag Sc Se Se Ag Sc Se Ca Sn Ca Ca Sn Ca Ca Sn Ca Ca Sn Ca Ca Sn Ca Ca Sn Ca Ca Sn Ca Ca Sn Ca Ca Sn Ca Ca Sn Ca Ca Sn Ca Ca Sn Ca Ca Sn Ca Ca Sn Ca Ca Sn Ca Ca Sn Ca Ca Sn Ca Ca Sn Ca Ca Sn Ca Ca Sn Ca Ca Sn Ca Ca Sn Ca Ca Sn Ca Ca Sn Ca Ca Sn Ca Ca Sn Ca Ca Sn Ca Ca Sn Ca Ca Sn Ca Ca Sn Ca", "substrate_atoms": 120, "positions_from_the_learned_potential_A": [[1.94, 11.6, 7.37], [0.01, 2.42, 8.47], [0.0, 10.14, 8.4], [3.88, 14.81, 8.72], [1.94, 8.29, 8.97], [1.94, 5.84, 9.84], [1.94, 13.13, 9.5], [1.94, 3.06, 10.15], [0.0, 11.53, 10.62], [7.76, 8.64, 11.06], [7.77, 1.13, 11.12], [3.88, 5.88, 11.81], [1.94, 14.54, 11.97], [1.94, 11.71, 12.64], [1.94, 4.23, 12.66], [1.94, 8.93, 13.2], [0.0, 2.54, 13.5], [-0.0, 14.74, 14.09], [0.0, 7.25, 14.09], [3.89, 11.95, 14.68], [1.94, 5.56, 14.98], [1.94, 2.78, 15.57], [1.94, 10.27, 15.57], [1.94, 14.97, 16.16], [0.0, 8.59, 16.46], [-0.0, 5.8, 17.05], [-0.0, 13.29, 17.05], [3.89, 3.01, 17.64], [1.94, 11.61, 17.94], [1.94, 8.82, 18.53], [1.94, 1.33, 18.53], [1.94, 6.03, 19.12], [0.0, 14.63, 19.42], [-0.0, 11.84, 20.01], [-0.0, 4.35, 20.01], [3.89, 9.05, 20.6], [1.94, 2.66, 20.9], [1.94, 14.86, 21.49], [1.94, 7.37, 21.49], [1.94, 12.08, 22.08], [0.0, 5.69, 22.38], [-0.0, 2.9, 22.97], [-0.0, 10.39, 22.97], [3.89, 0.11, 23.56], [1.94, 8.71, 23.86], [1.99, 5.9, 24.39], [1.95, 13.39, 24.46], [1.93, 3.13, 25.03], [0.01, 11.74, 25.35], [0.0, 8.95, 25.89], [7.75, 1.42, 25.89], [3.97, 6.21, 26.5], [1.9, 14.76, 26.82], [2.95, 11.95, 28.07], [2.03, 4.47, 27.28], [2.05, 9.25, 27.77], [7.76, 2.79, 28.43], [0.16, 13.25, 28.84], [0.28, 7.4, 28.67], [2.2, 5.79, 29.64], [5.83, 11.6, 7.37], [3.89, 2.42, 8.47], [3.89, 10.14, 8.4], [7.77, 14.81, 8.72], [5.83, 8.29, 8.97], [5.82, 5.84, 9.84], [5.83, 13.13, 9.5], [5.83, 3.06, 10.15], [3.89, 11.53, 10.62], [3.88, 8.64, 11.06], [3.88, 1.13, 11.12], [7.77, 5.88, 11.81], [5.83, 14.54, 11.97], [5.83, 11.71, 12.64], [5.83, 4.23, 12.66], [5.83, 8.93, 13.2], [3.89, 2.54, 13.5], [3.89, 14.74, 14.09], [3.89, 7.25, 14.09], [7.77, 11.95, 14.68], [5.83, 5.56, 14.98], [5.83, 2.78, 15.57], [5.83, 10.27, 15.57], [5.83, 14.97, 16.16], [3.89, 8.59, 16.46], [3.89, 5.8, 17.05], [3.89, 13.29, 17.05], [7.77, 3.01, 17.64], [5.83, 11.61, 17.94], [5.83, 8.82, 18.53], [5.83, 1.33, 18.53], [5.83, 6.03, 19.12], [3.89, 14.63, 19.42], [3.89, 11.84, 20.01], [3.89, 4.35, 20.01], [7.77, 9.05, 20.6], [5.83, 2.66, 20.9], [5.83, 14.86, 21.49], [5.83, 7.37, 21.49], [5.83, 12.08, 22.08], [3.89, 5.69, 22.38], [3.89, 2.9, 22.97], [3.89, 10.39, 22.97], [7.77, 0.11, 23.56], [5.83, 8.71, 23.86], [5.81, 5.85, 24.36], [5.84, 13.4, 24.45], [5.85, 3.14, 25.04], [3.93, 11.76, 25.45], [3.92, 8.93, 25.81], [3.88, 1.44, 25.87], [0.03, 6.13, 26.43], [5.79, 14.85, 26.78], [6.14, 11.5, 27.48], [5.83, 4.48, 27.35], [6.09, 9.27, 28.95], [3.89, 2.81, 28.2], [5.07, 13.55, 29.03], [3.94, 7.63, 28.8], [5.92, 5.86, 29.72], [1.02, 2.84, 53.11], [7.1, 0.34, 52.5], [3.96, 0.33, 52.35], [6.22, 2.83, 50.88], [3.1, 2.83, 50.55], [1.01, 0.33, 49.77], [4.91, 0.34, 48.58], [6.99, 2.83, 47.82], [2.42, 2.83, 47.44], [7.71, 0.34, 46.08], [3.14, 0.34, 45.69], [5.24, 2.84, 44.97], [1.35, 2.83, 43.73], [7.02, 0.33, 43.0], [3.82, 0.34, 42.62], [6.3, 2.83, 41.26], [3.1, 2.83, 40.88], [1.0, 0.33, 40.16], [4.88, 0.34, 38.91], [6.99, 2.83, 38.19], [2.42, 2.83, 37.81], [7.71, 0.34, 36.44], [3.14, 0.34, 36.06], [5.13, 2.91, 34.81], [1.31, 2.89, 34.27], [6.99, 0.44, 33.3], [3.73, 0.07, 32.96], [5.62, 1.45, 30.13], [3.14, 2.69, 31.81], [1.97, 0.83, 29.53], [1.02, 7.83, 53.11], [7.1, 5.33, 52.5], [3.96, 5.32, 52.35], [6.22, 7.83, 50.88], [3.1, 7.82, 50.55], [1.01, 5.33, 49.77], [4.91, 5.33, 48.58], [6.99, 7.83, 47.82], [2.42, 7.83, 47.44], [7.71, 5.33, 46.08], [3.14, 5.33, 45.69], [5.24, 7.83, 44.97], [1.35, 7.83, 43.73], [7.02, 5.33, 43.0], [3.82, 5.33, 42.62], [6.3, 7.83, 41.26], [3.1, 7.83, 40.88], [1.0, 5.33, 40.16], [4.88, 5.33, 38.91], [6.99, 7.83, 38.19], [2.42, 7.83, 37.81], [7.71, 5.33, 36.44], [3.14, 5.33, 36.06], [5.21, 7.79, 35.34], [1.31, 7.74, 34.36], [6.8, 5.53, 33.62], [3.94, 5.51, 32.22], [6.51, 7.95, 31.66], [2.06, 8.04, 31.35], [0.24, 4.24, 31.06], [1.02, 12.83, 53.11], [7.1, 10.33, 52.5], [3.96, 10.32, 52.35], [6.22, 12.82, 50.88], [3.1, 12.82, 50.55], [1.01, 10.32, 49.77], [4.91, 10.33, 48.58], [6.99, 12.82, 47.82], [2.42, 12.82, 47.44], [7.71, 10.33, 46.08], [3.14, 10.33, 45.69], [5.24, 12.83, 44.97], [1.35, 12.82, 43.73], [7.02, 10.32, 43.0], [3.82, 10.33, 42.62], [6.3, 12.82, 41.26], [3.1, 12.82, 40.88], [1.0, 10.32, 40.16], [4.88, 10.33, 38.91], [6.99, 12.82, 38.19], [2.42, 12.82, 37.81], [7.71, 10.33, 36.44], [3.14, 10.33, 36.06], [5.25, 12.8, 35.35], [1.27, 12.84, 34.14], [7.0, 10.45, 33.39], [3.77, 10.36, 32.75], [6.43, 12.92, 31.56], [2.97, 12.87, 30.74], [0.81, 10.56, 30.03]], "relaxed_positions_A": [[1.94, 11.6, 7.37], [0.01, 2.42, 8.47], [0.0, 10.14, 8.4], [3.88, 14.81, 8.72], [1.94, 8.29, 8.97], [1.94, 5.84, 9.84], [1.94, 13.13, 9.5], [1.94, 3.06, 10.15], [0.0, 11.53, 10.62], [7.76, 8.64, 11.06], [7.77, 1.13, 11.12], [3.88, 5.88, 11.81], [1.94, 14.54, 11.97], [1.94, 11.71, 12.64], [1.94, 4.23, 12.66], [1.94, 8.93, 13.2], [0.0, 2.54, 13.5], [0.0, 14.74, 14.09], [0.0, 7.25, 14.09], [3.89, 11.95, 14.68], [1.94, 5.56, 14.98], [1.94, 2.78, 15.57], [1.94, 10.27, 15.57], [1.94, 14.97, 16.16], [0.0, 8.59, 16.46], [0.0, 5.8, 17.05], [0.0, 13.29, 17.05], [3.89, 3.01, 17.64], [1.94, 11.61, 17.94], [1.94, 8.82, 18.53], [1.94, 1.33, 18.53], [1.94, 6.03, 19.12], [0.0, 14.63, 19.42], [0.0, 11.84, 20.01], [0.0, 4.35, 20.01], [3.89, 9.05, 20.6], [1.94, 2.66, 20.9], [1.94, 14.86, 21.49], [1.94, 7.37, 21.49], [1.94, 12.08, 22.08], [0.0, 5.69, 22.38], [0.0, 2.9, 22.97], [0.0, 10.39, 22.97], [3.89, 0.11, 23.56], [1.94, 8.71, 23.86], [2.0, 5.94, 24.41], [1.95, 13.39, 24.49], [1.92, 3.11, 25.0], [-0.01, 11.75, 25.34], [-0.09, 9.04, 25.96], [7.76, 1.41, 25.91], [3.99, 6.19, 26.46], [1.89, 14.74, 26.84], [3.21, 11.75, 28.11], [2.05, 4.48, 27.26], [2.05, 9.22, 27.72], [7.77, 2.78, 28.41], [0.35, 13.29, 29.01], [0.3, 7.36, 28.65], [2.24, 5.72, 29.6], [5.83, 11.6, 7.37], [3.89, 2.42, 8.47], [3.89, 10.14, 8.4], [7.77, 14.81, 8.72], [5.83, 8.29, 8.97], [5.82, 5.84, 9.84], [5.83, 13.13, 9.5], [5.83, 3.06, 10.15], [3.89, 11.53, 10.62], [3.88, 8.64, 11.06], [3.88, 1.13, 11.12], [7.77, 5.88, 11.81], [5.83, 14.54, 11.97], [5.83, 11.71, 12.64], [5.83, 4.23, 12.66], [5.83, 8.93, 13.2], [3.89, 2.54, 13.5], [3.89, 14.74, 14.09], [3.89, 7.25, 14.09], [7.77, 11.95, 14.68], [5.83, 5.56, 14.98], [5.83, 2.78, 15.57], [5.83, 10.27, 15.57], [5.83, 14.97, 16.16], [3.89, 8.59, 16.46], [3.89, 5.8, 17.05], [3.89, 13.29, 17.05], [7.77, 3.01, 17.64], [5.83, 11.61, 17.94], [5.83, 8.82, 18.53], [5.83, 1.33, 18.53], [5.83, 6.03, 19.12], [3.89, 14.63, 19.42], [3.89, 11.84, 20.01], [3.89, 4.35, 20.01], [7.77, 9.05, 20.6], [5.83, 2.66, 20.9], [5.83, 14.86, 21.49], [5.83, 7.37, 21.49], [5.83, 12.08, 22.08], [3.89, 5.69, 22.38], [3.89, 2.9, 22.97], [3.89, 10.39, 22.97], [7.77, 0.11, 23.56], [5.83, 8.71, 23.86], [5.83, 5.84, 24.36], [5.83, 13.41, 24.47], [5.85, 3.13, 25.02], [3.91, 11.76, 25.41], [3.96, 8.97, 25.82], [3.86, 1.42, 25.9], [0.05, 6.12, 26.39], [5.79, 14.84, 26.76], [6.38, 11.6, 27.7], [5.85, 4.45, 27.35], [6.13, 9.21, 28.85], [3.91, 2.81, 28.2], [5.11, 13.64, 29.03], [3.97, 7.6, 28.76], [5.95, 5.84, 29.7], [0.99, 2.82, 53.09], [7.07, 0.33, 52.48], [3.93, 0.32, 52.33], [6.19, 2.82, 50.86], [3.07, 2.82, 50.53], [0.98, 0.32, 49.75], [4.88, 0.32, 48.56], [6.96, 2.82, 47.8], [2.39, 2.82, 47.42], [7.68, 0.33, 46.06], [3.11, 0.32, 45.68], [5.21, 2.83, 44.95], [1.33, 2.82, 43.71], [6.99, 0.32, 42.99], [3.79, 0.33, 42.61], [6.27, 2.82, 41.24], [3.07, 2.82, 40.86], [0.97, 0.32, 40.14], [4.85, 0.32, 38.89], [6.96, 2.82, 38.17], [2.39, 2.82, 37.79], [7.68, 0.33, 36.42], [3.11, 0.32, 36.04], [5.09, 2.89, 34.83], [1.29, 2.85, 34.27], [6.94, 0.44, 33.26], [3.68, 0.06, 32.95], [5.62, 1.51, 30.25], [3.12, 2.72, 31.82], [1.99, 0.91, 29.54], [0.99, 7.82, 53.09], [7.07, 5.32, 52.48], [3.93, 5.31, 52.33], [6.19, 7.82, 50.86], [3.07, 7.81, 50.53], [0.98, 5.32, 49.75], [4.88, 5.32, 48.56], [6.96, 7.82, 47.8], [2.39, 7.82, 47.42], [7.68, 5.32, 46.06], [3.11, 5.32, 45.68], [5.21, 7.82, 44.95], [1.33, 7.82, 43.71], [6.99, 5.32, 42.99], [3.79, 5.32, 42.61], [6.27, 7.82, 41.24], [3.07, 7.82, 40.86], [0.97, 5.31, 40.14], [4.85, 5.32, 38.89], [6.96, 7.82, 38.17], [2.39, 7.82, 37.79], [7.68, 5.32, 36.42], [3.11, 5.32, 36.04], [5.2, 7.76, 35.35], [1.29, 7.72, 34.37], [6.79, 5.53, 33.59], [3.89, 5.52, 32.34], [6.54, 7.95, 31.63], [2.08, 8.02, 31.33], [0.29, 4.26, 31.06], [0.99, 12.81, 53.09], [7.07, 10.32, 52.48], [3.93, 10.31, 52.33], [6.19, 12.81, 50.86], [3.07, 12.81, 50.53], [0.98, 10.31, 49.75], [4.88, 10.32, 48.56], [6.96, 12.81, 47.8], [2.39, 12.81, 47.42], [7.68, 10.32, 46.06], [3.11, 10.31, 45.68], [5.21, 12.82, 44.95], [1.33, 12.81, 43.71], [6.99, 10.31, 42.99], [3.79, 10.32, 42.61], [6.27, 12.81, 41.24], [3.07, 12.81, 40.86], [0.97, 10.31, 40.14], [4.85, 10.31, 38.89], [6.96, 12.81, 38.17], [2.39, 12.81, 37.79], [7.68, 10.32, 36.42], [3.11, 10.31, 36.04], [5.21, 12.81, 35.39], [1.22, 12.83, 34.17], [6.98, 10.43, 33.37], [3.74, 10.36, 32.78], [6.38, 12.91, 31.54], [2.97, 12.91, 30.65], [0.83, 10.55, 30.01]], "largest_force_eV_per_A": 0.079}, "notes_on_the_results": {"warnings": ["AgScSe₂'s bare levels, and so the dipole, are those of its partly filled plane, and may be far from a real surface's. So may the line-up, where the crystals hardly bond.", "In r²SCAN's narrower gaps the two crystals' bands overlap, so charge that passes between them may make the offsets too small.", "The joined cell has rearranged, moving an atom of Ag in AgScSe₂ by 1.8 Å and an atom of Ca in Ca₂Sn by 2.0 Å, and another search could end elsewhere.", "The crystals have begun to react or mix, and the values include that. These atoms have lost at least half of their shortest bonds to their own crystal, and are bonded to the other: 1 Ag of AgScSe₂ (from Se to Sn)."]}, "run_times": ["structure search with the learned potential PET-MAD and D3 (210 atoms): 549 s on 16 vCPUs (AMD EPYC).", "r²SCAN+rVV10 potentials and edges of a bulk crystal in our DFT code, 2 runs (4 to 12 atoms): 3 to 7 s each on 16 vCPUs (AMD EPYC).", "HSE06 band edges of a bulk crystal in our DFT code, 2 runs (4 to 12 atoms): 13 to 14 s each on 16 vCPUs (AMD EPYC).", "r²SCAN+rVV10 relaxation of a slab in our DFT code, 3 runs (90 to 210 atoms): 96 to 2,188 s each on 16 vCPUs (AMD EPYC, Intel Xeon).", "r²SCAN+rVV10 single point of a slab in our DFT code (210 atoms): 446 s on 60 vCPUs (Intel Xeon).", "r²SCAN+rVV10 single point of a slab in our DFT code, 2 runs (90 to 120 atoms): 134 to 144 s each on 16 vCPUs (AMD EPYC, Intel Xeon)."]}